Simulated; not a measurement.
{"formula": "LaAu3Al7", "space_group": "R-3c", "property": "Bader charges", "method": {"name": "r²SCAN, with Bader's analysis of the density", "program": "our DFT code", "known_error": "In our tests on over 100 crystals, our DFT code's and VASP's mean charges of an element differed by 0.01 e in the median, and by about 0.3 e at most, in perchlorates, where our DFT code's match a calculation with all the electrons."}, "notes": ["Sites are numbered by element in the order of the structure's list, and are given only where an element's atoms differ by 0.05 e or more.", "A Bader charge is not an oxidation state: in a salt it's usually smaller, and in an alloy it also counts how the atoms share the space.", "Our own script averages the atoms' charges, and gives any maximum of the density on a bond between two like atoms of a non-metal or metalloid to those atoms.", "Electrons between the atoms, as in an electride, count as an atom's unless the density has a maximum there.", "The values leave out spin–orbit coupling."], "structure": {"cell": {"a": 8.153, "c": 21.215}, "sites": [["La", "6b", 0, 0, 0], ["Au", "18e", 0.3208, 0, 0.25], ["Al", "6a", 0, 0, 0.25], ["Al", "36f", 0.0096, 0.2031, 0.1372]], "relaxed_in": "r²SCAN", "starting_structure": "a guess, made by putting other elements into another crystal's structure, and relaxing or resizing it with learned potentials"}, "values": {"mean_charges_e": {"La": 1.48, "Au": -3.41, "Al": 1.25}, "charges_of_unlike_sites_e": {"Al1": 1.34, "Al2": 1.24}, "mean_basin_volumes_Å3": {"La": 21.0, "Au": 35.2, "Al": 11.0}}, "ground_state": {"method": "r²SCAN", "program": "our DFT code", "energy_above_hull_meV_per_atom": 31, "magnetic_order": "none"}, "run_times": {"this_property": ["Our DFT code, r²SCAN single point with Bader charges (22 atoms, 6×6×6 k-mesh): 20 s on 16 vCPUs (AMD EPYC)."]}}